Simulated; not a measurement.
{"material": "Pmc2₁ AlGaN₂(100) [wurtzite (11-20)] on R-3c Ga₂O₃(01-12)", "family": "junctions of semiconductors and insulators", "design": {"substrate": "Ga2O3 R-3c", "film": "AlGaN2", "fit": 1}, "method": "One abrupt interface between two stoichiometric slabs in vacuum, at 0 K, with the film strained to the substrate. Indices are on the axes of each space group's standard setting. Each crystal was relaxed beforehand in r²SCAN+rVV10 in VASP. The learned potential PET-MAD ranked its faces and endings, and with D3 chose the arrangement, and but for magnetic metals and some other magnets set the film's thinning and inner displacements and each slab's far face, which DFT holds as they are. r²SCAN+rVV10 in our DFT code (PAW, 480 eV, dipole correction) relaxed up to 6 Å on each side of the interface, and the same atoms of each slab alone, for up to three pairs of endings. The values are those of the pair with the highest work of separation less the cost of its two cuts, which is the potential's less what the bare slabs gain in DFT. Band edges are those of the unstrained bulk crystals in HSE06, plus any spin–orbit shift from r²SCAN in VASP, lined up by the atoms' potentials in each slab's middle, and followed to the interface along any field there.", "check_against_measurements": {"summary": "The valence offsets were compared with published measurements on 103 pairs, whatever face was measured, and the conduction offsets on 40, many of them derived from measured gaps. They were 0.91 and 0.93 eV off (root mean square). Half of the valence offsets were within 0.38 eV, but 19 missed by over 1 eV, and the worst by 3.9 eV. Sorted afterwards, those with a face that is said to be made neutral by a partly filled plane, or with a warning of a field, did no better than predicting no change, and those with a gap of over 6 eV were about 1.2 eV off. The work and the dipole are unchecked. About a fifth of the library was added after this comparison: most of its magnets, ordered alloys and semimetals, every crystal of over 24 atoms, and those with Pr, Nd or a noble gas.", "properties": {"valence offset": {"bar": "missed, with a mean error in a change of 0.92 eV, against a bar of 0.35 and 1.76 for predicting no change", "least_change_taken_as_resolved": "0.95 eV"}, "conduction offset": {"bar": "missed, with a mean error in a change of 0.70 eV, against a bar of 0.35 and 1.42 for predicting no change", "least_change_taken_as_resolved": "0.95 eV"}}}, "warnings": ["AlGaN₂ is a small ordered cell, which stands for a crystal whose mixed atoms are usually disordered. Its gap and band edges may differ from a random one's by a few tenths of an eV.", "Nothing tests whether the two crystals would react, or whether this interface could be grown. Other faces, endings or oxygen contents can give very different values."], "caution": "Some of these results are doubtful; see the notes after them.", "substrate": {"formula": "Ga2O3", "space_group": "R-3c", "lattice_lengths_A": [4.985, 4.985, 13.421], "face": "(01-12)", "cells_in_the_ending": 1, "outer_planes_before_relaxing": "O₂, Ga₂ at 0.3 Å, O₂ at 1.1 Å, Ga₂ at 1.9 Å", "hse06_gap_eV": 4.63, "r2scan_rvv10_gap_without_spin_orbit_coupling_eV": 3.53, "spin_orbit_coupling_included": true, "bare_ionisation_energy_eV": 8.15, "bare_electron_affinity_eV": 3.52}, "film": {"formula": "AlGaN2", "space_group": "Pmc2_1", "lattice_lengths_A": [3.141, 5.435, 5.088], "face": "(100)", "cells_in_the_ending": 1, "outer_planes_before_relaxing": "Al₂N₂, Ga₂N₂ at 1.6 Å", "note": "The lattice lengths are the unstrained crystal's, and the bare levels the strained film's.", "hse06_gap_eV": 4.39, "r2scan_rvv10_gap_without_spin_orbit_coupling_eV": 3.55, "spin_orbit_coupling_included": true, "bare_ionisation_energy_eV": 6.61, "bare_electron_affinity_eV": 2.22}, "fit": "1 cell of AlGaN₂(100) on 1 of Ga₂O₃(01-12), with [001] along [2-1-10], in 26.5 Å² and 98 atoms; the film is strained by −2.0% and −2.1% in the plane and +1.5% along its normal", "values": {"valence_offset_eV": 1.35, "conduction_offset_eV": 1.11, "work_of_separation_J_per_m2": 3.63, "shortest_distance_across_A": 1.81, "interface_dipole_eV": -0.19, "alignment": "staggered (type II), with the lower conduction edge in Ga₂O₃ and the higher valence edge in AlGaN₂"}, "standard_errors": {}, "definitions": {"valence_offset_eV": "The film's valence edge less the substrate's.", "conduction_offset_eV": "The film's conduction edge less the substrate's.", "work_of_separation_J_per_m2": "The energy to part the interface into two relaxed slabs, with the film still strained.", "shortest_distance_across_A": "The shortest distance between an atom of the substrate and one of the film.", "interface_dipole_eV": "How far joining raises the film's levels against the substrate's, from where a common vacuum level puts them."}, "search": ["the learned potential PET-MAD, with D3's dispersion, relaxed 32 placings of 2 pairs of endings, and has a work of separation of 3.68 J/m² for this one", "Ga₂O₃ ends, before relaxing and in one cell of its face, in O₂, Ga₂ at 0.3 Å, O₂ at 1.1 Å, Ga₂ at 1.9 Å", "AlGaN₂ ends, before relaxing and in one cell of its face, in Al₂N₂, Ga₂N₂ at 1.6 Å", "AlGaN₂'s indices are on its ordered cell's axes, and its (100) is the (11-20) face of its parent wurtzite"], "other_endings": ["in the same DFT with AlGaN₂ ending in Ga₂N₂, Al₂N₂ at 1.6 Å, which ranks 0.53 J/m² behind: valence offset +0.90 eV, conduction offset +0.66 eV, dipole −0.37 eV and work of separation 3.09 J/m² (its joined cell's furthest atom, of O, moved 0.20 Å)"], "bonding": "shortest distance across 1.81 Å (Al–O, the film's atom first); contacts within 1.17 times their covalent radii and 0.7 Å of both atoms' shortest: Al–O 7.5 per nm² at 1.81–1.82 Å, N–Ga 7.5 per nm² at 1.96 Å", "structure": {"cell_A": [[4.985, 0.0, 0.0], [0.0, 5.32, 0.0], [0.0, 0.0, 50.4]], "symbols": "O O Ga Ga O O Ga Ga O O O O Ga Ga O O Ga Ga O O O O Ga Ga O O Ga Ga O O O O Ga Ga O O Ga Ga O O O O Ga Ga O O Ga Ga O O Ga Ga N N Al Al N N Ga Ga N N Al Al N N Ga Ga N N Al Al N N Ga Ga N N Al Al N N Ga Ga N N Al Al N N Ga Ga N N Al Al N N", "substrate_atoms": 50, "positions_from_the_learned_potential_A": [[0.73, 3.52, 7.36], [1.76, 0.87, 7.35], [2.32, 2.64, 7.78], [0.18, 5.3, 7.78], [4.03, 1.43, 8.34], [3.45, 4.09, 8.34], [4.94, 2.93, 9.15], [2.54, 0.27, 9.16], [1.71, 2.19, 9.59], [0.78, 4.85, 9.59], [3.26, 0.43, 10.94], [4.22, 3.09, 10.94], [0.0, 4.99, 11.31], [2.49, 2.33, 11.31], [1.51, 3.79, 12.07], [0.98, 1.13, 12.07], [2.49, 5.26, 12.83], [4.99, 2.6, 12.83], [4.23, 4.5, 13.17], [3.25, 1.84, 13.17], [0.76, 2.76, 14.6], [1.74, 0.1, 14.6], [2.49, 2.0, 14.94], [4.99, 4.66, 14.94], [4.01, 0.81, 15.7], [3.47, 3.47, 15.7], [4.99, 2.28, 16.46], [2.49, 4.94, 16.46], [1.74, 1.52, 16.8], [0.76, 4.18, 16.8], [3.25, 5.1, 18.23], [4.23, 2.44, 18.23], [4.99, 4.33, 18.57], [2.49, 1.67, 18.57], [1.51, 3.13, 19.35], [0.98, 0.48, 19.34], [2.49, 4.61, 20.1], [0.0, 1.96, 20.09], [4.23, 3.85, 20.42], [3.26, 1.19, 20.42], [0.76, 2.11, 21.89], [1.73, 4.78, 21.86], [2.52, 1.37, 22.16], [4.95, 4.02, 22.18], [3.99, 0.17, 22.94], [3.46, 2.83, 22.93], [0.01, 1.57, 23.68], [2.42, 4.33, 23.76], [1.92, 0.94, 24.03], [0.58, 3.78, 24.03], [4.47, 0.78, 42.86], [1.97, 4.61, 42.86], [2.66, 1.0, 43.05], [0.17, 4.39, 43.04], [2.09, 1.83, 41.49], [4.59, 3.56, 41.49], [0.23, 1.82, 41.46], [2.72, 3.57, 41.46], [4.58, 0.93, 39.85], [2.09, 4.46, 39.85], [2.64, 0.99, 39.87], [0.15, 4.4, 39.87], [2.09, 1.81, 38.27], [4.58, 3.58, 38.27], [0.22, 1.83, 38.27], [2.71, 3.56, 38.27], [4.58, 0.94, 36.68], [2.09, 4.45, 36.68], [2.65, 0.97, 36.68], [0.15, 4.42, 36.68], [2.1, 1.81, 35.09], [4.59, 3.58, 35.09], [0.23, 1.83, 35.09], [2.72, 3.57, 35.09], [4.58, 0.94, 33.5], [2.09, 4.45, 33.5], [2.65, 0.97, 33.5], [0.15, 4.42, 33.5], [2.1, 1.81, 31.9], [4.59, 3.58, 31.9], [0.23, 1.83, 31.9], [2.72, 3.57, 31.9], [4.59, 0.93, 30.32], [2.1, 4.46, 30.31], [2.65, 0.98, 30.31], [0.16, 4.41, 30.32], [2.09, 1.81, 28.73], [4.59, 3.58, 28.73], [0.22, 1.82, 28.73], [2.72, 3.57, 28.72], [4.56, 0.91, 27.15], [2.12, 4.47, 27.11], [2.63, 0.99, 27.13], [0.19, 4.42, 27.15], [2.04, 1.85, 25.59], [4.66, 3.57, 25.59], [0.15, 1.81, 25.62], [2.81, 3.6, 25.53]], "relaxed_positions_A": [[0.73, 3.52, 7.36], [1.76, 0.87, 7.35], [2.32, 2.64, 7.78], [0.18, 5.3, 7.78], [4.03, 1.43, 8.34], [3.45, 4.09, 8.34], [4.94, 2.93, 9.15], [2.54, 0.27, 9.16], [1.71, 2.19, 9.59], [0.78, 4.85, 9.59], [3.26, 0.43, 10.94], [4.22, 3.09, 10.94], [0.0, 4.99, 11.31], [2.49, 2.33, 11.31], [1.51, 3.79, 12.07], [0.98, 1.13, 12.07], [2.49, 5.26, 12.83], [4.99, 2.6, 12.83], [4.23, 4.5, 13.17], [3.25, 1.84, 13.17], [0.76, 2.76, 14.6], [1.74, 0.1, 14.6], [2.49, 2.0, 14.94], [4.99, 4.66, 14.94], [4.01, 0.81, 15.7], [3.47, 3.47, 15.7], [4.99, 2.28, 16.46], [2.49, 4.94, 16.46], [1.74, 1.52, 16.8], [0.76, 4.18, 16.8], [3.25, 5.1, 18.23], [4.23, 2.44, 18.23], [4.99, 4.33, 18.57], [2.49, 1.67, 18.57], [1.51, 3.14, 19.34], [0.98, 0.48, 19.33], [2.49, 4.61, 20.1], [0.01, 1.96, 20.09], [4.23, 3.85, 20.42], [3.26, 1.19, 20.41], [0.76, 2.11, 21.88], [1.73, 4.78, 21.85], [2.52, 1.37, 22.16], [4.95, 4.02, 22.18], [3.99, 0.18, 22.93], [3.46, 2.84, 22.92], [0.01, 1.57, 23.69], [2.42, 4.33, 23.76], [1.92, 0.94, 24.03], [0.58, 3.78, 24.03], [4.47, 0.77, 42.88], [1.97, 4.61, 42.88], [2.66, 1.0, 43.07], [0.17, 4.39, 43.07], [2.1, 1.82, 41.51], [4.59, 3.56, 41.51], [0.23, 1.82, 41.48], [2.72, 3.57, 41.48], [4.58, 0.93, 39.87], [2.09, 4.46, 39.87], [2.64, 0.98, 39.89], [0.15, 4.4, 39.89], [2.09, 1.81, 38.29], [4.59, 3.58, 38.29], [0.22, 1.83, 38.29], [2.72, 3.56, 38.29], [4.58, 0.94, 36.7], [2.09, 4.45, 36.7], [2.65, 0.97, 36.7], [0.15, 4.42, 36.7], [2.1, 1.8, 35.11], [4.59, 3.58, 35.11], [0.23, 1.82, 35.11], [2.72, 3.56, 35.11], [4.58, 0.94, 33.52], [2.09, 4.45, 33.52], [2.65, 0.97, 33.52], [0.15, 4.42, 33.52], [2.1, 1.8, 31.92], [4.59, 3.58, 31.92], [0.23, 1.82, 31.92], [2.72, 3.56, 31.92], [4.59, 0.93, 30.34], [2.09, 4.45, 30.32], [2.65, 0.98, 30.33], [0.16, 4.41, 30.33], [2.09, 1.81, 28.74], [4.6, 3.57, 28.74], [0.22, 1.82, 28.75], [2.73, 3.57, 28.73], [4.56, 0.91, 27.17], [2.12, 4.47, 27.12], [2.63, 0.99, 27.14], [0.19, 4.41, 27.16], [2.04, 1.85, 25.59], [4.66, 3.57, 25.6], [0.15, 1.8, 25.63], [2.81, 3.6, 25.54]], "largest_force_eV_per_A": 0.047}, "notes_on_the_results": {"known_limit": "Under AlGaN₂(100), the ordered cell's planes have unlike shares of its two mixed elements, where a random alloy's are alike. So the bare levels and the values there belong to that ordering and ending, and needn't be the alloy's. Our DFT code often warns that a k-mesh, which is shifted off Γ, lacks the crystal's symmetry. For 107 bulk crystals with that warning, the HSE06 gaps were within 0.1 eV of VASP's. Its effect on the slabs is untested."}, "run_times": ["structure search with the learned potential PET-MAD and D3 (98 atoms): 209 s on 16 vCPUs (AMD EPYC).", "r²SCAN+rVV10 potentials and edges of a bulk crystal in our DFT code, 2 runs (8 to 10 atoms): 5 s each on 16 vCPUs (AMD EPYC).", "HSE06 band edges of a bulk crystal in our DFT code, 2 runs (8 to 10 atoms): 7 s each on 16 vCPUs (AMD EPYC).", "r²SCAN+rVV10 relaxation of a slab in our DFT code, 5 runs (48 to 98 atoms): 27 to 164 s each on 16 vCPUs (AMD EPYC, Intel Xeon).", "r²SCAN+rVV10 single point of a slab in our DFT code, 5 runs (48 to 98 atoms): 15 to 44 s each on 16 vCPUs (AMD EPYC)."]}